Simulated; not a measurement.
{"material": "P-3m1 CaO₂H₂(0001) on F-43m YNiBi(110)", "family": "junctions of semiconductors and insulators", "design": {"substrate": "YNiBi", "film": "CaO2H2", "fit": 1}, "method": "One abrupt interface between two stoichiometric slabs in vacuum, at 0 K, with the film strained to the substrate. Indices are on the axes of each space group's standard setting. Each crystal was relaxed beforehand in r²SCAN+rVV10 in VASP. The learned potential PET-MAD ranked its faces and endings, and with D3 chose the arrangement, and but for magnetic metals and some other magnets set the film's thinning and inner displacements and each slab's far face, which DFT holds as they are. r²SCAN+rVV10 in our DFT code (PAW, 480 eV, dipole correction) relaxed up to 6 Å on each side of the interface, and the same atoms of each slab alone, for up to three pairs of endings. The values are those of the pair with the highest work of separation less the cost of its two cuts, which is the potential's less what the bare slabs gain in DFT. Band edges are those of the unstrained bulk crystals in HSE06, plus any spin–orbit shift from r²SCAN in VASP, lined up by the atoms' potentials in each slab's middle, and followed to the interface along any field there.", "check_against_measurements": {"summary": "The valence offsets were compared with published measurements on 103 pairs, whatever face was measured, and the conduction offsets on 40, many of them derived from measured gaps. They were 0.91 and 0.93 eV off (root mean square). Half of the valence offsets were within 0.38 eV, but 19 missed by over 1 eV, and the worst by 3.9 eV. Sorted afterwards, those with a face that is said to be made neutral by a partly filled plane, or with a warning of a field, did no better than predicting no change, and those with a gap of over 6 eV were about 1.2 eV off. The work and the dipole are unchecked. About a fifth of the library was added after this comparison: most of its magnets, ordered alloys and semimetals, every crystal of over 24 atoms, and those with Pr, Nd or a noble gas.", "properties": {"valence offset": {"bar": "missed, with a mean error in a change of 0.92 eV, against a bar of 0.35 and 1.76 for predicting no change", "least_change_taken_as_resolved": "0.95 eV"}, "conduction offset": {"bar": "missed, with a mean error in a change of 0.70 eV, against a bar of 0.35 and 1.42 for predicting no change", "least_change_taken_as_resolved": "0.95 eV"}}}, "known_limit": "Our DFT code often warns that a k-mesh, which is shifted off Γ, lacks the crystal's symmetry. For 107 bulk crystals with that warning, the HSE06 gaps were within 0.1 eV of VASP's. Its effect on the slabs is untested.", "warnings": ["Spin–orbit coupling may close or invert YNiBi's gap, which these edges don't allow for, so they may be out by a few tenths of an eV.", "Nothing tests how far the two crystals would react in time, or whether this interface could be grown. Other faces, endings or oxygen contents can give very different values."], "substrate": {"formula": "YNiBi", "space_group": "F-43m", "lattice_lengths_A": [6.427, 6.427, 6.427], "face": "(110)", "cells_in_the_ending": 1, "outer_planes_before_relaxing": "YNiBi, YNiBi at 2.3 Å", "on_the_relaxed_bare_face": "each element's outermost atom lies at a depth of 0.0 Å for Bi, 0.2 Å for Y and 0.4 Å for Ni", "hse06_gap_eV": 0.22, "r2scan_rvv10_gap_without_spin_orbit_coupling_eV": 0.3, "spin_orbit_coupling_included": true, "bare_ionisation_energy_eV": 3.68, "bare_electron_affinity_eV": 3.46}, "film": {"formula": "CaO2H2", "space_group": "P-3m1", "lattice_lengths_A": [3.573, 3.573, 4.729], "face": "(0001)", "cells_in_the_ending": 1, "outer_planes_before_relaxing": "H, O at 1.0 Å, Ca at 2.1 Å", "on_the_relaxed_bare_face": "each element's outermost atom lies at a depth of 0.0 Å for H, 1.0 Å for O and 2.1 Å for Ca", "note": "The lattice lengths are the unstrained crystal's, and the bare levels the strained film's.", "hse06_gap_eV": 6.14, "r2scan_rvv10_gap_without_spin_orbit_coupling_eV": 4.93, "spin_orbit_coupling_included": false, "bare_ionisation_energy_eV": 5.86, "bare_electron_affinity_eV": -0.28}, "fit": "8 cells of CaO₂H₂(0001) on 3 of YNiBi(110), with [1-100] along [001], in 87.6 Å² and 250 atoms; the film is strained by +3.9% and −4.6% in the plane and +0.3% along its normal", "values": {"valence_offset_eV": -5.29, "conduction_offset_eV": 0.63, "work_of_separation_J_per_m2": 0.55, "shortest_distance_across_A": 2.3, "interface_dipole_eV": -3.12, "alignment": "straddling (type I), with the lower conduction edge in YNiBi and the higher valence edge in YNiBi"}, "standard_errors": {}, "definitions": {"valence_offset_eV": "The film's valence edge less the substrate's.", "conduction_offset_eV": "The film's conduction edge less the substrate's.", "work_of_separation_J_per_m2": "The energy to part the interface into two relaxed slabs, with the film still strained.", "shortest_distance_across_A": "The shortest distance between an atom of the substrate and one of the film.", "interface_dipole_eV": "How far joining raises the film's levels against the substrate's, from where a common vacuum level puts them."}, "search": ["the learned potential PET-MAD, with D3's dispersion, relaxed 32 placings, and has a work of separation of 0.68 J/m² for this one", "YNiBi ends, before relaxing and in one cell of its face, in YNiBi, YNiBi at 2.3 Å", "CaO₂H₂ ends, before relaxing and in one cell of its face, in H, O at 1.0 Å, Ca at 2.1 Å"], "other_endings": [], "bonding": "shortest distance across 2.30 Å (H–Ni, the film's atom first); contacts within 1.17 times their covalent radii and 0.7 Å of both atoms' shortest: H–Y 2.3 per nm² at 2.34–2.35 Å, O–Y 4.6 per nm² at 2.44–2.51 Å", "structure": {"cell_A": [[0.0, 6.427, 0.0], [-13.635, 0.0, 0.0], [0.0, 0.0, 56.0]], "symbols": "Y Ni Bi Y Ni Bi Y Ni Bi Y Ni Bi Y Ni Bi Y Ni Bi Y Ni Bi Y Ni Bi Y Ni Bi Y Ni Bi Y Ni Bi Y Ni Bi Y Ni Bi Y Ni Bi Y Ni Bi Y Ni Bi Y Ni Bi Y Ni Bi Y Ni Bi Y Ni Bi Y Ni Bi Y Ni Bi Y Ni Bi Y Ni Bi Y Ni Bi Y Ni Bi Y Ni Bi Y Ni Bi Y Ni Bi Y Ni Bi H O Ca O H H O Ca O H H O Ca O H H O Ca O H H O Ca O H H O Ca O H H O Ca O H H O Ca O H H O Ca O H H O Ca O H H O Ca O H H O Ca O H H O Ca O H H O Ca O H H O Ca O H H O Ca O H H O Ca O H H O Ca O H H O Ca O H H O Ca O H H O Ca O H H O Ca O H H O Ca O H H O Ca O H H O Ca O H H O Ca O H H O Ca O H H O Ca O H H O Ca O H H O Ca O H H O Ca O H H O Ca O H", "substrate_atoms": 90, "positions_from_the_learned_potential_A": [[-6.82, 3.21, 7.71], [-9.09, 1.53, 7.86], [-6.82, 0.04, 7.54], [-9.09, 6.43, 9.93], [-6.82, 4.82, 9.92], [-9.09, 3.23, 9.95], [-6.82, 3.21, 12.22], [-9.09, 1.61, 12.22], [-6.82, 0.0, 12.22], [-9.09, 0.0, 14.5], [-6.82, 4.82, 14.5], [-9.09, 3.21, 14.5], [-6.82, 3.21, 16.77], [-9.09, 1.61, 16.77], [-6.82, 0.0, 16.77], [-9.09, 0.0, 19.04], [-6.82, 4.82, 19.04], [-9.09, 3.21, 19.04], [-6.82, 3.21, 21.31], [-9.09, 1.61, 21.31], [-6.82, 0.0, 21.31], [-9.1, 6.42, 23.6], [-6.82, 4.83, 23.56], [-9.09, 3.2, 23.57], [-6.82, 3.23, 25.82], [-9.08, 1.6, 25.86], [-6.82, 0.05, 25.87], [-9.07, 0.0, 28.24], [-6.81, 4.82, 27.93], [-9.07, 3.25, 28.1], [-2.28, 3.21, 7.71], [-4.55, 1.53, 7.86], [-2.27, 0.04, 7.54], [-4.55, 6.43, 9.93], [-2.27, 4.82, 9.92], [-4.55, 3.23, 9.95], [-2.27, 3.21, 12.22], [-4.54, 1.61, 12.22], [-2.27, 0.0, 12.22], [-4.54, 0.0, 14.5], [-2.27, 4.82, 14.5], [-4.54, 3.21, 14.5], [-2.27, 3.21, 16.77], [-4.54, 1.61, 16.77], [-2.27, 0.0, 16.77], [-4.54, 0.0, 19.04], [-2.27, 4.82, 19.04], [-4.54, 3.21, 19.04], [-2.27, 3.21, 21.31], [-4.54, 1.61, 21.31], [-2.27, 0.0, 21.31], [-4.53, 6.42, 23.6], [-2.26, 4.83, 23.57], [-4.55, 3.21, 23.57], [-2.28, 3.21, 25.83], [-4.55, 1.6, 25.86], [-2.25, 0.04, 25.92], [-4.56, 0.01, 28.22], [-2.27, 4.72, 27.88], [-4.56, 3.26, 28.1], [-11.37, 3.21, 7.71], [-0.0, 1.53, 7.86], [-11.36, 0.04, 7.54], [-0.0, 6.43, 9.93], [-11.36, 4.82, 9.92], [-0.0, 3.23, 9.95], [-11.36, 3.21, 12.22], [0.0, 1.61, 12.22], [-11.36, 0.0, 12.22], [0.0, 0.0, 14.5], [-11.36, 4.82, 14.5], [0.0, 3.21, 14.5], [-11.36, 3.21, 16.77], [0.0, 1.61, 16.77], [-11.36, 0.0, 16.77], [0.0, 0.0, 19.04], [-11.36, 4.82, 19.04], [0.0, 3.21, 19.04], [-11.36, 3.21, 21.31], [0.0, 1.61, 21.31], [-11.36, 0.0, 21.31], [-13.63, 6.42, 23.61], [-11.37, 4.83, 23.57], [-13.63, 3.2, 23.59], [-11.35, 3.21, 25.83], [-13.63, 1.57, 25.94], [-11.38, 0.04, 25.92], [-13.63, 0.06, 28.52], [-11.35, 4.72, 27.89], [-13.63, 3.29, 28.1], [-6.8, 4.7, 48.46], [-6.81, 4.72, 47.5], [-5.1, 3.6, 46.36], [-5.1, 5.69, 45.21], [-5.1, 5.71, 44.25], [-6.81, 4.73, 43.66], [-6.81, 4.75, 42.7], [-5.11, 3.63, 41.55], [-5.11, 5.73, 40.39], [-5.11, 5.75, 39.43], [-6.81, 4.73, 38.93], [-6.81, 4.75, 37.96], [-5.11, 3.63, 36.8], [-5.11, 5.73, 35.65], [-5.24, 6.03, 34.74], [-6.62, 4.76, 33.86], [-6.76, 4.92, 32.92], [-5.01, 3.73, 31.74], [-5.08, 6.11, 30.51], [-5.79, 5.57, 30.06], [-10.21, 4.7, 48.46], [-10.22, 4.72, 47.5], [-8.51, 3.6, 46.36], [-8.51, 5.69, 45.21], [-8.51, 5.71, 44.25], [-10.22, 4.73, 43.66], [-10.22, 4.75, 42.7], [-8.52, 3.63, 41.55], [-8.52, 5.73, 40.39], [-8.51, 5.75, 39.43], [-10.22, 4.73, 38.93], [-10.22, 4.75, 37.96], [-8.52, 3.63, 36.8], [-8.52, 5.73, 35.65], [-8.25, 5.75, 34.72], [-9.9, 5.12, 34.04], [-10.16, 4.96, 33.12], [-8.57, 3.74, 31.89], [-8.54, 6.09, 30.53], [-7.85, 5.54, 30.08], [-8.51, 1.49, 48.46], [-8.51, 1.51, 47.5], [-6.81, 0.38, 46.36], [-6.81, 2.48, 45.21], [-6.81, 2.5, 44.25], [-8.52, 1.52, 43.66], [-8.52, 1.54, 42.7], [-6.81, 0.42, 41.55], [-6.81, 2.52, 40.39], [-6.81, 2.54, 39.43], [-8.51, 1.52, 38.93], [-8.52, 1.54, 37.96], [-6.81, 0.42, 36.8], [-6.81, 2.52, 35.65], [-6.71, 2.54, 34.69], [-8.48, 1.62, 34.06], [-8.58, 1.67, 33.11], [-6.8, 0.66, 32.03], [-6.83, 2.64, 30.9], [-6.86, 2.65, 29.94], [-13.62, 4.7, 48.46], [-13.62, 4.72, 47.5], [-11.92, 3.6, 46.36], [-11.92, 5.69, 45.21], [-11.92, 5.71, 44.25], [-13.63, 4.73, 43.66], [-13.63, 4.75, 42.7], [-11.92, 3.63, 41.55], [-11.92, 5.73, 40.39], [-11.92, 5.75, 39.43], [-13.63, 4.73, 38.93], [-13.63, 4.75, 37.96], [-11.92, 3.63, 36.8], [-11.92, 5.73, 35.65], [-11.82, 5.61, 34.7], [-0.09, 5.17, 34.25], [-0.0, 4.91, 33.32], [-11.91, 3.48, 32.78], [-12.08, 6.31, 30.33], [-11.79, 5.41, 30.08], [-11.91, 1.49, 48.46], [-11.92, 1.51, 47.5], [-10.21, 0.38, 46.36], [-10.22, 2.48, 45.21], [-10.22, 2.5, 44.25], [-11.92, 1.52, 43.66], [-11.92, 1.54, 42.7], [-10.22, 0.42, 41.55], [-10.22, 2.52, 40.39], [-10.22, 2.54, 39.43], [-11.92, 1.52, 38.93], [-11.92, 1.54, 37.96], [-10.22, 0.42, 36.8], [-10.22, 2.52, 35.65], [-10.06, 2.43, 34.71], [-11.78, 0.98, 34.28], [-11.91, 1.27, 33.37], [-10.26, 0.55, 31.91], [-10.49, 2.71, 31.18], [-10.75, 2.83, 30.26], [-3.39, 4.7, 48.46], [-3.4, 4.72, 47.5], [-1.69, 3.6, 46.36], [-1.69, 5.69, 45.21], [-1.7, 5.71, 44.25], [-3.4, 4.73, 43.66], [-3.4, 4.75, 42.7], [-1.7, 3.63, 41.55], [-1.7, 5.73, 40.39], [-1.7, 5.75, 39.43], [-3.4, 4.73, 38.93], [-3.4, 4.75, 37.96], [-1.7, 3.63, 36.8], [-1.7, 5.73, 35.65], [-2.06, 5.54, 34.78], [-3.86, 4.97, 33.98], [-3.46, 4.92, 33.1], [-1.69, 3.45, 32.76], [-1.54, 6.29, 30.33], [-1.83, 5.4, 30.06], [-1.69, 1.49, 48.46], [-1.69, 1.51, 47.5], [-13.62, 0.38, 46.36], [-13.62, 2.48, 45.21], [-13.63, 2.5, 44.25], [-1.7, 1.52, 43.66], [-1.7, 1.54, 42.7], [-13.63, 0.42, 41.55], [-13.63, 2.52, 40.39], [-13.63, 2.54, 39.43], [-1.7, 1.52, 38.93], [-1.7, 1.54, 37.96], [-13.63, 0.42, 36.8], [-13.63, 2.52, 35.65], [-13.52, 2.22, 34.74], [-1.66, 0.83, 34.25], [-1.77, 1.26, 33.4], [-0.0, 0.44, 32.07], [-13.61, 2.66, 31.52], [-13.61, 2.83, 30.56], [-5.1, 1.49, 48.46], [-5.1, 1.51, 47.5], [-3.4, 0.38, 46.36], [-3.4, 2.48, 45.21], [-3.4, 2.5, 44.25], [-5.11, 1.52, 43.66], [-5.11, 1.54, 42.7], [-3.4, 0.42, 41.55], [-3.4, 2.52, 40.39], [-3.4, 2.54, 39.43], [-5.11, 1.52, 38.93], [-5.11, 1.54, 37.96], [-3.4, 0.42, 36.8], [-3.4, 2.52, 35.65], [-3.09, 2.26, 34.78], [-4.84, 1.84, 33.99], [-5.05, 1.69, 33.06], [-3.37, 0.52, 31.9], [-3.07, 2.66, 31.14], [-2.75, 2.76, 30.23]], "relaxed_positions_A": [[-6.82, 3.21, 7.71], [-9.09, 1.53, 7.86], [-6.82, 0.04, 7.54], [-9.09, 6.43, 9.93], [-6.82, 4.82, 9.92], [-9.09, 3.23, 9.95], [-6.82, 3.21, 12.22], [-9.09, 1.61, 12.22], [-6.82, 0.0, 12.22], [-9.09, 0.0, 14.5], [-6.82, 4.82, 14.5], [-9.09, 3.21, 14.5], [-6.82, 3.21, 16.77], [-9.09, 1.61, 16.77], [-6.82, 0.0, 16.77], [-9.09, 0.0, 19.04], [-6.82, 4.82, 19.04], [-9.09, 3.21, 19.04], [-6.82, 3.21, 21.31], [-9.09, 1.61, 21.31], [-6.82, 0.0, 21.31], [-9.1, 6.41, 23.6], [-6.82, 4.83, 23.56], [-9.09, 3.21, 23.57], [-6.82, 3.22, 25.81], [-9.08, 1.56, 25.84], [-6.82, 0.04, 25.87], [-9.08, -0.05, 28.18], [-6.82, 4.8, 27.96], [-9.06, 3.2, 28.11], [-2.28, 3.21, 7.71], [-4.55, 1.53, 7.86], [-2.27, 0.04, 7.54], [-4.55, 6.43, 9.93], [-2.27, 4.82, 9.92], [-4.55, 3.23, 9.95], [-2.27, 3.21, 12.22], [-4.54, 1.61, 12.22], [-2.27, 0.0, 12.22], [-4.54, 0.0, 14.5], [-2.27, 4.82, 14.5], [-4.54, 3.21, 14.5], [-2.27, 3.21, 16.77], [-4.54, 1.61, 16.77], [-2.27, 0.0, 16.77], [-4.54, 0.0, 19.04], [-2.27, 4.82, 19.04], [-4.54, 3.21, 19.04], [-2.27, 3.21, 21.31], [-4.54, 1.61, 21.31], [-2.27, 0.0, 21.31], [-4.53, 6.42, 23.6], [-2.26, 4.83, 23.57], [-4.54, 3.21, 23.57], [-2.28, 3.22, 25.85], [-4.55, 1.56, 25.83], [-2.24, 0.04, 25.91], [-4.54, -0.05, 28.17], [-2.28, 4.73, 27.9], [-4.58, 3.2, 28.11], [-11.37, 3.21, 7.71], [-0.0, 1.53, 7.86], [-11.36, 0.04, 7.54], [-0.0, 6.43, 9.93], [-11.36, 4.82, 9.92], [-0.0, 3.23, 9.95], [-11.36, 3.21, 12.22], [0.0, 1.61, 12.22], [-11.36, 0.0, 12.22], [0.0, 0.0, 14.5], [-11.36, 4.82, 14.5], [0.0, 3.21, 14.5], [-11.36, 3.21, 16.77], [0.0, 1.61, 16.77], [-11.36, 0.0, 16.77], [0.0, 0.0, 19.04], [-11.36, 4.82, 19.04], [0.0, 3.21, 19.04], [-11.36, 3.21, 21.31], [0.0, 1.61, 21.31], [-11.36, 0.0, 21.31], [-13.63, 6.42, 23.61], [-11.37, 4.83, 23.57], [-13.63, 3.2, 23.59], [-11.36, 3.22, 25.85], [-13.63, 1.56, 25.91], [-11.39, 0.04, 25.91], [-13.63, -0.0, 28.45], [-11.35, 4.73, 27.91], [-13.63, 3.23, 28.16], [-6.76, 4.71, 48.46], [-6.77, 4.73, 47.51], [-5.06, 3.6, 46.37], [-5.06, 5.69, 45.21], [-5.07, 5.72, 44.25], [-6.77, 4.74, 43.67], [-6.77, 4.75, 42.71], [-5.07, 3.64, 41.55], [-5.07, 5.74, 40.4], [-5.07, 5.76, 39.43], [-6.77, 4.74, 38.93], [-6.77, 4.75, 37.96], [-5.07, 3.64, 36.81], [-5.07, 5.74, 35.65], [-5.24, 5.99, 34.73], [-6.65, 4.7, 33.87], [-6.77, 4.92, 32.94], [-5.01, 3.75, 31.7], [-5.08, 6.04, 30.52], [-5.77, 5.56, 29.98], [-10.17, 4.71, 48.46], [-10.18, 4.73, 47.51], [-8.47, 3.6, 46.37], [-8.47, 5.69, 45.21], [-8.47, 5.72, 44.25], [-10.18, 4.74, 43.67], [-10.18, 4.75, 42.71], [-8.48, 3.64, 41.55], [-8.48, 5.74, 40.4], [-8.47, 5.76, 39.43], [-10.18, 4.74, 38.93], [-10.18, 4.75, 37.96], [-8.48, 3.64, 36.81], [-8.48, 5.74, 35.65], [-8.25, 5.74, 34.72], [-9.93, 5.16, 34.03], [-10.17, 4.99, 33.11], [-8.57, 3.77, 31.84], [-8.54, 6.02, 30.55], [-7.89, 5.5, 30.0], [-8.47, 1.5, 48.46], [-8.47, 1.52, 47.51], [-6.77, 0.39, 46.37], [-6.77, 2.48, 45.21], [-6.77, 2.5, 44.25], [-8.48, 1.52, 43.67], [-8.48, 1.54, 42.71], [-6.77, 0.43, 41.55], [-6.77, 2.53, 40.4], [-6.77, 2.54, 39.43], [-8.48, 1.52, 38.93], [-8.48, 1.54, 37.96], [-6.77, 0.43, 36.81], [-6.77, 2.53, 35.65], [-6.7, 2.5, 34.69], [-8.49, 1.57, 34.02], [-8.58, 1.67, 33.06], [-6.81, 0.64, 31.92], [-6.83, 2.66, 30.88], [-6.87, 2.71, 29.91], [-13.58, 4.71, 48.46], [-13.58, 4.73, 47.51], [-11.88, 3.6, 46.37], [-11.88, 5.69, 45.21], [-11.88, 5.72, 44.25], [-13.59, 4.74, 43.67], [-13.59, 4.75, 42.71], [-11.88, 3.64, 41.55], [-11.89, 5.74, 40.4], [-11.88, 5.76, 39.43], [-13.59, 4.74, 38.93], [-13.59, 4.75, 37.96], [-11.88, 3.64, 36.81], [-11.89, 5.74, 35.65], [-11.86, 5.63, 34.7], [-0.12, 5.19, 34.27], [0.01, 4.94, 33.34], [-11.91, 3.53, 32.69], [-12.09, 6.23, 30.41], [-11.83, 5.35, 30.08], [-11.87, 1.5, 48.46], [-11.88, 1.52, 47.51], [-10.18, 0.39, 46.37], [-10.18, 2.48, 45.21], [-10.18, 2.5, 44.25], [-11.89, 1.52, 43.67], [-11.89, 1.54, 42.71], [-10.18, 0.43, 41.55], [-10.18, 2.53, 40.4], [-10.18, 2.54, 39.43], [-11.88, 1.52, 38.93], [-11.89, 1.54, 37.96], [-10.18, 0.43, 36.81], [-10.18, 2.53, 35.65], [-10.06, 2.46, 34.7], [-11.73, 1.03, 34.26], [-11.91, 1.33, 33.37], [-10.27, 0.56, 31.83], [-10.5, 2.74, 31.15], [-10.72, 2.86, 30.21], [-3.35, 4.71, 48.46], [-3.36, 4.73, 47.51], [-1.65, 3.6, 46.37], [-1.65, 5.69, 45.21], [-1.66, 5.72, 44.25], [-3.36, 4.74, 43.67], [-3.36, 4.75, 42.71], [-1.66, 3.64, 41.55], [-1.66, 5.74, 40.4], [-1.66, 5.76, 39.43], [-3.36, 4.74, 38.93], [-3.36, 4.75, 37.96], [-1.66, 3.64, 36.81], [-1.66, 5.74, 35.65], [-2.03, 5.58, 34.77], [-3.85, 4.98, 33.98], [-3.45, 4.95, 33.1], [-1.69, 3.5, 32.67], [-1.54, 6.21, 30.42], [-1.8, 5.33, 30.07], [-1.65, 1.5, 48.46], [-1.65, 1.52, 47.51], [-13.58, 0.39, 46.37], [-13.58, 2.48, 45.21], [-13.59, 2.5, 44.25], [-1.66, 1.52, 43.67], [-1.66, 1.54, 42.71], [-13.59, 0.43, 41.55], [-13.59, 2.53, 40.4], [-13.59, 2.54, 39.43], [-1.66, 1.52, 38.93], [-1.66, 1.54, 37.96], [-13.59, 0.43, 36.81], [-13.59, 2.53, 35.65], [-13.46, 2.25, 34.74], [-1.65, 0.9, 34.24], [-1.8, 1.32, 33.39], [-0.0, 0.45, 32.04], [-13.61, 2.67, 31.51], [-13.6, 2.78, 30.54], [-5.06, 1.5, 48.46], [-5.06, 1.52, 47.51], [-3.36, 0.39, 46.37], [-3.36, 2.48, 45.21], [-3.36, 2.5, 44.25], [-5.07, 1.52, 43.67], [-5.07, 1.54, 42.71], [-3.36, 0.43, 41.55], [-3.36, 2.53, 40.4], [-3.36, 2.54, 39.43], [-5.07, 1.52, 38.93], [-5.07, 1.54, 37.96], [-3.36, 0.43, 36.81], [-3.36, 2.53, 35.65], [-3.07, 2.28, 34.76], [-4.86, 1.8, 33.96], [-5.08, 1.69, 33.03], [-3.37, 0.54, 31.83], [-3.06, 2.7, 31.11], [-2.8, 2.79, 30.18]], "largest_force_eV_per_A": 0.04}, "run_times": ["structure search with the learned potential PET-MAD and D3 (250 atoms): 990 s on 16 vCPUs (AMD EPYC).", "r²SCAN+rVV10 potentials and edges of a bulk crystal in our DFT code, 2 runs (3 to 5 atoms): 5 to 10 s each on 16 vCPUs (AMD EPYC).", "HSE06 band edges of a bulk crystal in our DFT code, 2 runs (3 to 5 atoms): 4 to 12 s each on 16 vCPUs (AMD EPYC).", "r²SCAN+rVV10 relaxation of a slab in our DFT code, 3 runs (90 to 250 atoms): 106 to 1,493 s each on 16 vCPUs (Intel Xeon).", "r²SCAN+rVV10 single point of a slab in our DFT code, 3 runs (90 to 250 atoms): 80 to 564 s each on 16 vCPUs (Intel Xeon)."]}